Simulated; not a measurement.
{"formula": "CsZn4SbO7", "space_group": "P6_3mc", "property": "band gap", "method": {"name": "HSE06, without phonons or spin–orbit coupling, but for the values that name the coupling", "program": "dft", "known_error": "In our tests on 31 oxides and halides of Zn, Cd, Ga, In, Ge, Sn or Sb, HSE06's gap was nearly always narrower than the measured one, by 0.55 eV on average."}, "notes": ["HSE06's band edges were sought on its k-mesh, at points where the ground state's bands lie at or near their edges, and where its own levels pointed to a narrower gap. So a place that symmetry doesn't fix is usually taken from those bands, and is only rough.", "The change that spin–orbit coupling makes to the gap is from HSE06 made self-consistent with it.", "Coordinates of k are in the reciprocal axes of the conventional cell."], "values": {"band_gap_eV": 2.75, "gap_type": "indirect, but nearly direct", "valence_top_at": "near k = (0.14, 0, 0)", "conduction_bottom_at": "Γ", "least_direct_gap_eV": 2.77, "least_direct_gap_at": "Γ", "band_gap_with_spin_orbit_eV": 2.74, "least_direct_gap_with_spin_orbit_eV": 2.75}, "structure": {"cell": {"a": 6.185, "c": 10.048}, "sites": [["Cs", "2b", "1/3", "2/3", 0], ["Zn", "2a", 0, 0, 0.0695], ["Zn", "6c", 0.1732, 0.8268, 0.3152], ["Sb", "2b", "1/3", "2/3", 0.6271], ["O", "2a", 0, 0, 0.2642], ["O", "6c", 0.1787, 0.8213, 0.5111], ["O", "6c", 0.4882, 0.5118, 0.7416]], "relaxed_in": "r²SCAN", "starting_structure": "a guess, made by putting other elements into another crystal's structure, and relaxing or resizing it with learned potentials"}, "ground_state": {"method": "r²SCAN", "program": "dft", "energy_above_hull_meV_per_atom": 0, "band_gap_eV": 1.58, "band_gap_with_spin_orbit_eV": 1.58, "magnetic_order": "none"}, "notes_on_the_results": {"notes": ["At their nearest, the two edges' k-points lie 0.17 Å⁻¹ apart."]}, "run_times": {"this_property": ["HSE06 single point with band energies, 2 runs (26 atoms): 35 s (18 k-points, bands at 1 k-point) and 1.9 min (48 k-points, bands at 5 k-points) on 16 vCPUs (Intel Xeon).", "HSE06+SOC single point with band energies (26 atoms, 18 k-points, bands at 1 k-point): 3.4 min on 32 vCPUs (Intel Xeon).", "Together these used 2.5 vCPU-hours."]}}